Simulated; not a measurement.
{"formula": "Li2Pb(OH)6", "space_group": "P2_1/c", "property": "effective masses", "method": {"name": "r²SCAN without spin–orbit coupling or phonons, as the bare bands' conductivity masses, averaged over each edge's carriers at 300 K", "program": "The DFT code and BoltzTraP2 26.3.1", "known_error": "We have no test on bands as narrow as its holes', whose masses depend strongly on the functional, and whose real carriers often hop as small polarons, while in our tests the electrons' masses of 12 semiconductors were 8% off HSE06's."}, "notes": ["A carrier's mass is the harmonic mean over directions.", "The distance to the next band is the least at one k-point, among the states within 0.1 eV of the edge.", "Coordinates of k are in the reciprocal axes of the conventional cell.", "The remaining notes are on the crystal's structure and ground state.", "The gap in r²SCAN is typically 20 to 30% too narrow, by our tests."], "caution": "Some of these results are doubtful; see the notes after them.", "structure": {"cell": {"a": 5.28, "b": 5.538, "c": 10.055, "beta": 114.27}, "sites": [["Li", "4e", 0.4425, 0.255, 0.3455], ["Pb", "2a", 0, 0, 0], ["O", "4e", 0.0924, 0.2468, 0.3621], ["O", "4e", 0.2522, 0.7257, 0.9523], ["O", "4e", 0.4047, 0.0831, 0.1721], ["H", "4e", 0.0568, 0.7509, 0.7355], ["H", "4e", 0.1676, 0.5647, 0.9297], ["H", "4e", 0.4948, 0.6758, 0.3741]], "relaxed_in": "r²SCAN", "starting_structure": "a guess, made by putting other elements into another crystal's structure, and relaxing or resizing it with learned potentials"}, "values": {"electron_mass_mₑ": 0.66, "electron_masses_by_direction_mₑ": {"along b": 0.58, "along a": 0.63, "normal to the ab plane": 0.8}, "electron_density_of_states_mass_mₑ": 0.64, "effective_density_of_conduction_states_at_300_K_per_cm3": 1.3e+19, "conduction_bottom_at": "Γ", "distance_to_the_next_conduction_band_eV": 0.68, "hole_mass_mₑ": 11, "hole_masses_by_direction_mₑ": {"along b": 8.0, "at 2° from a": 8.2, "at 2° from the normal to the ab plane": 32}, "hole_density_of_states_mass_mₑ": 18, "effective_density_of_valence_states_at_300_K_per_cm3": 1.9e+21, "valence_top_at": "zone-boundary point k = (0, 0.5, 0.5)", "distance_to_the_next_valence_band_eV": 0.0}, "ground_state": {"method": "r²SCAN", "program": "dft", "energy_above_hull_meV_per_atom": 0, "magnetic_order": "none"}, "notes_on_the_results": {"notes": ["Two bands meet at the valence top, to within 5 meV.", "HSE06 puts the valence top at zone-boundary point k = (0.5, 0, 0), so the holes' masses may differ from these."]}, "run_times": {"this_property": ["r²SCAN single point with band energies, 5 runs (30 atoms, 36 k-points): from 7 s (bands at 64 k-points) to 20 s (bands at 320 k-points) on 16 vCPUs (Intel Xeon), summing to 71 s.", "BoltzTraP2, band interpolation and Boltzmann transport (30 atoms, 11 bands, 571 irreducible k-points): 7 s on 4 vCPUs (AMD EPYC).", "Together these used 19 vCPU-minutes."]}}